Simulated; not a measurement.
{"series": "Guests on Si's site in SiC (P6_3mc)", "what_changes": "the guest", "about": "These values are gathered from the members' own records, and the series may have further members that aren't given here. A pair of members is compared in the methods that have both. The methods disagree on it if two put it in opposite orders, each by more than any stated margin, and it's otherwise too close to tell if one is within that margin. Signs are counted likewise. A percentage is null where the mean size is within the margin. Agreement between methods doesn't show that they're right.", "quantities": [{"quantity": "the donor level, at which it stops being positive, in eV below the conduction-band bottom", "methods_and_checks": ["Each member is one guest atom in a supercell at one k-point, corrected for the cell's size, and usually by a larger cell in r²SCAN, which in narrow gaps has four. With VASP its structures were searched for in PBEsol and relaxed in r²SCAN, with rVV10 where that is named. The hybrids HSE06 and DD-RSH-CAM, in our DFT code, start mainly from those and from each other's, and r²SCAN's levels are set against HSE06's band edges, so the three aren't independent. Spin–orbit coupling is left out. Where an element has several sites, members may be on different ones. A value that isn't settled is left out, and the members' own records have further doubts. On 104 measured levels r²SCAN was 14% of the gap off on average, which passed our mark. It missed on 3d metals on a site and in Ge. On 105 measured levels HSE06 was 13% of the gap off on average, which passed our mark. It missed on 3d metals on a site, on interstitials and in Ge. On 98 measured levels DD-RSH-CAM was 16% of the gap off on average, which passed our mark. It missed on 3d metals on a site, on interstitials, in Ge, on single acceptors, on interstitial hydrogen and on 3d metals. The tests of the method as it's run here weren't blind: the calculation, and our rules for which values count, were refined after results on those cases had been seen, though nothing was fitted to them. In earlier blind tests against measurement, all three passed our mark on hydrogen and missed it on single donors, and r²SCAN passed it on 3d metals and missed it on single acceptors. A level in the gap is never negative, so the tally of signs says nothing here."], "members": [{"member": "Li", "note": "None is counted, though there may be one, in r²SCAN.", "HSE06": 2.89, "DD-RSH-CAM": 2.93}, {"member": "Be", "note": "None is counted, though there may be one, in r²SCAN and HSE06. It isn't settled in DD-RSH-CAM. In HSE06 a state came from a start with a further trapped hole, which r²SCAN wasn't given."}, {"member": "B", "note": "None is counted, though there may be one, in each method."}, {"member": "Na", "note": "It isn't settled in r²SCAN.", "HSE06": 2.65, "DD-RSH-CAM": 2.7}, {"member": "Mg", "note": "None is counted, though there may be one, in r²SCAN.", "HSE06": 2.85, "DD-RSH-CAM": 2.88}, {"member": "Al", "note": "None is counted, though there may be one, in r²SCAN and HSE06. It isn't settled in DD-RSH-CAM."}, {"member": "P", "note": "A hydrogen-like model gives it in each method.", "r²SCAN": 0.05, "HSE06": 0.05, "DD-RSH-CAM": 0.05}, {"member": "K", "r²SCAN": 1.87, "HSE06": 1.99, "DD-RSH-CAM": 2.04}, {"member": "Ca", "r²SCAN": 2.37, "HSE06": 2.57, "DD-RSH-CAM": 2.58}, {"member": "Sc", "note": "None is counted, though there may be one, in r²SCAN and HSE06.", "DD-RSH-CAM": 3.17}, {"member": "Ti", "note": "None was found in each method."}, {"member": "V", "r²SCAN": 1.66, "HSE06": 2.07, "DD-RSH-CAM": 2.38}, {"member": "Cr", "note": "None was found in DD-RSH-CAM.", "r²SCAN": 2.64, "HSE06": 3.08}, {"member": "Mn", "r²SCAN": 1.68, "HSE06": 2.09, "DD-RSH-CAM": 2.42}, {"member": "Fe", "r²SCAN": 2.23, "HSE06": 2.67, "DD-RSH-CAM": 2.94}, {"member": "Co", "r²SCAN": 1.83, "HSE06": 2.27, "DD-RSH-CAM": 2.64}, {"member": "Ni", "r²SCAN": 2.32, "HSE06": 2.73, "DD-RSH-CAM": 2.89}, {"member": "Cu", "note": "None is counted, though there may be one, in r²SCAN.", "HSE06": 3.01, "DD-RSH-CAM": 3.11}, {"member": "Zn", "note": "None is counted, though there may be one, in r²SCAN.", "HSE06": 2.9, "DD-RSH-CAM": 2.9}, {"member": "Ga", "note": "None is counted, though there may be one, in r²SCAN and HSE06. It isn't settled in DD-RSH-CAM."}, {"member": "Ge", "note": "None was found in each method."}, {"member": "As", "note": "A hydrogen-like model gives it in each method.", "r²SCAN": 0.05, "HSE06": 0.05, "DD-RSH-CAM": 0.05}, {"member": "Sr", "r²SCAN": 2.14, "HSE06": 2.35, "DD-RSH-CAM": 2.37}, {"member": "Y", "r²SCAN": 2.69, "HSE06": 2.96, "DD-RSH-CAM": 2.99}, {"member": "Zr", "note": "None was found in each method."}, {"member": "Nb", "r²SCAN": 0.88, "HSE06": 1.04, "DD-RSH-CAM": 1.12}, {"member": "Mo", "r²SCAN": 1.77, "HSE06": 1.95, "DD-RSH-CAM": 2.1}, {"member": "Ru", "r²SCAN": 2.22, "HSE06": 2.43, "DD-RSH-CAM": 2.52}, {"member": "Rh", "r²SCAN": 1.38, "HSE06": 1.56, "DD-RSH-CAM": 1.62}, {"member": "Pd", "r²SCAN": 1.96, "HSE06": 2.19, "DD-RSH-CAM": 2.26}, {"member": "Ag", "note": "It isn't settled in r²SCAN.", "HSE06": 2.81, "DD-RSH-CAM": 2.86}, {"member": "Cd", "note": "It isn't settled in r²SCAN.", "HSE06": 2.64, "DD-RSH-CAM": 2.65}, {"member": "In", "note": "None was found in HSE06. None is counted, though there may be one, in r²SCAN. It isn't settled in DD-RSH-CAM."}, {"member": "Sn", "note": "None was found in each method."}, {"member": "Sb", "note": "A hydrogen-like model gives it in each method.", "r²SCAN": 0.05, "HSE06": 0.05, "DD-RSH-CAM": 0.05}, {"member": "Ba", "r²SCAN": 1.92, "HSE06": 2.06, "DD-RSH-CAM": 2.09}, {"member": "La", "r²SCAN": 2.38, "HSE06": 2.56, "DD-RSH-CAM": 2.59}, {"member": "Gd", "note": "Its 4f electrons are held in the core.", "r²SCAN": 2.62, "HSE06": 2.84, "DD-RSH-CAM": 2.87}, {"member": "Er", "note": "Its 4f electrons are held in the core.", "r²SCAN": 2.65, "HSE06": 2.92, "DD-RSH-CAM": 2.94}, {"member": "Hf", "note": "None was found in each method."}, {"member": "Ta", "note": "It rests on a trapped carrier's orbital in r²SCAN.", "r²SCAN": 0.8, "HSE06": 0.63, "DD-RSH-CAM": 0.71}, {"member": "W", "r²SCAN": 1.35, "HSE06": 1.46, "DD-RSH-CAM": 1.59}, {"member": "Re", "r²SCAN": 1.06, "HSE06": 1.21, "DD-RSH-CAM": 1.26}, {"member": "Ir", "r²SCAN": 1.22, "HSE06": 1.38, "DD-RSH-CAM": 1.42}, {"member": "Pt", "r²SCAN": 1.8, "HSE06": 1.99, "DD-RSH-CAM": 2.05}, {"member": "Au", "r²SCAN": 2.38, "HSE06": 2.64, "DD-RSH-CAM": 2.7}, {"member": "Pb", "note": "None was found in each method."}], "agreement": {"margin": 0.05, "all methods": {"on_each_member's_sign": {"agree": 32, "disagree": 0, "too_close_to_tell": 3}, "on_each_pair's_order": {"agree": 509, "disagree": 24, "too_close_to_tell": 55}}, "DD-RSH-CAM against HSE06": {"on_each_member's_sign": {"agree": 31, "disagree": 0, "too_close_to_tell": 3}, "on_each_pair's_order": {"agree": 505, "disagree": 8, "too_close_to_tell": 48}, "mean_difference": 0.0826, "mean_absolute_difference_as_percent_of_the_mean_size": 4.0, "mean_absolute_difference_in_changes_between_members_as_percent_of_their_mean_size": 10.0}, "r²SCAN against HSE06": {"on_each_member's_sign": {"agree": 25, "disagree": 0, "too_close_to_tell": 3}, "on_each_pair's_order": {"agree": 341, "disagree": 12, "too_close_to_tell": 25}, "mean_difference": -0.208, "mean_absolute_difference_as_percent_of_the_mean_size": 11.5, "mean_absolute_difference_in_changes_between_members_as_percent_of_their_mean_size": 16.6}}}, {"quantity": "the acceptor level, at which it turns negative, in eV above the valence-band top", "methods_and_checks": ["Each member is one guest atom in a supercell at one k-point, corrected for the cell's size, and usually by a larger cell in r²SCAN, which in narrow gaps has four. With VASP its structures were searched for in PBEsol and relaxed in r²SCAN, with rVV10 where that is named. The hybrids HSE06 and DD-RSH-CAM, in our DFT code, start mainly from those and from each other's, and r²SCAN's levels are set against HSE06's band edges, so the three aren't independent. Spin–orbit coupling is left out. Where an element has several sites, members may be on different ones. A value that isn't settled is left out, and the members' own records have further doubts. On 104 measured levels r²SCAN was 14% of the gap off on average, which passed our mark. It missed on 3d metals on a site and in Ge. On 105 measured levels HSE06 was 13% of the gap off on average, which passed our mark. It missed on 3d metals on a site, on interstitials and in Ge. On 98 measured levels DD-RSH-CAM was 16% of the gap off on average, which passed our mark. It missed on 3d metals on a site, on interstitials, in Ge, on single acceptors, on interstitial hydrogen and on 3d metals. The tests of the method as it's run here weren't blind: the calculation, and our rules for which values count, were refined after results on those cases had been seen, though nothing was fitted to them. In earlier blind tests against measurement, all three passed our mark on hydrogen and missed it on single donors, and r²SCAN passed it on 3d metals and missed it on single acceptors. A level in the gap is never negative, so the tally of signs says nothing here."], "members": [{"member": "Li", "r²SCAN": 1.29, "HSE06": 1.11, "DD-RSH-CAM": 1.29}, {"member": "Be", "note": "A spread carrier makes it less sure in HSE06. It isn't settled in r²SCAN and DD-RSH-CAM. In HSE06 a state came from a start with a further trapped hole, which r²SCAN wasn't given.", "HSE06": 0.36}, {"member": "B", "note": "It rests on a trapped carrier's orbital in r²SCAN.", "r²SCAN": 0.38, "HSE06": 0.26, "DD-RSH-CAM": 0.45}, {"member": "Na", "r²SCAN": 1.62, "HSE06": 1.45, "DD-RSH-CAM": 1.64}, {"member": "Mg", "note": "It isn't settled in r²SCAN.", "HSE06": 0.7, "DD-RSH-CAM": 0.88}, {"member": "Al", "note": "It rests on a trapped carrier's orbital in r²SCAN. A spread carrier makes it less sure in HSE06. It isn't settled in DD-RSH-CAM.", "r²SCAN": 0.24, "HSE06": 0.27}, {"member": "P", "note": "None was found in each method."}, {"member": "K", "r²SCAN": 1.81, "HSE06": 1.54, "DD-RSH-CAM": 1.8}, {"member": "Ca", "r²SCAN": 1.28, "HSE06": 1.0, "DD-RSH-CAM": 1.18}, {"member": "Sc", "note": "It rests on a trapped carrier's orbital in r²SCAN.", "r²SCAN": 0.6, "HSE06": 0.44, "DD-RSH-CAM": 0.61}, {"member": "Ti", "note": "None was found in r²SCAN.", "HSE06": 2.95, "DD-RSH-CAM": 3.02}, {"member": "V", "r²SCAN": 2.22, "HSE06": 1.95, "DD-RSH-CAM": 1.79}, {"member": "Cr", "r²SCAN": 2.67, "HSE06": 2.37, "DD-RSH-CAM": 2.23}, {"member": "Mn", "r²SCAN": 1.91, "HSE06": 1.5, "DD-RSH-CAM": 1.41}, {"member": "Fe", "r²SCAN": 1.43, "HSE06": 0.94, "DD-RSH-CAM": 0.89}, {"member": "Co", "r²SCAN": 1.72, "HSE06": 1.17, "DD-RSH-CAM": 1.0}, {"member": "Ni", "r²SCAN": 1.26, "HSE06": 0.85, "DD-RSH-CAM": 0.78}, {"member": "Cu", "r²SCAN": 1.52, "HSE06": 1.28, "DD-RSH-CAM": 1.2}, {"member": "Zn", "note": "It isn't settled in r²SCAN.", "HSE06": 0.74, "DD-RSH-CAM": 0.92}, {"member": "Ga", "note": "It rests on a trapped carrier's orbital in r²SCAN. A spread carrier makes it less sure in HSE06. It isn't settled in DD-RSH-CAM.", "r²SCAN": 0.37, "HSE06": 0.33}, {"member": "Ge", "note": "None was found in each method."}, {"member": "As", "note": "None was found in each method."}, {"member": "Sr", "r²SCAN": 1.44, "HSE06": 1.17, "DD-RSH-CAM": 1.36}, {"member": "Y", "r²SCAN": 0.99, "HSE06": 0.79, "DD-RSH-CAM": 0.97}, {"member": "Zr", "note": "None was found in each method."}, {"member": "Nb", "r²SCAN": 2.89, "HSE06": 2.78, "DD-RSH-CAM": 2.9}, {"member": "Mo", "note": "None was found in r²SCAN.", "HSE06": 3.05, "DD-RSH-CAM": 3.17}, {"member": "Ru", "r²SCAN": 2.82, "HSE06": 2.69, "DD-RSH-CAM": 2.83}, {"member": "Rh", "r²SCAN": 2.32, "HSE06": 2.15, "DD-RSH-CAM": 2.25}, {"member": "Pd", "r²SCAN": 1.7, "HSE06": 1.48, "DD-RSH-CAM": 1.6}, {"member": "Ag", "r²SCAN": 1.69, "HSE06": 1.46, "DD-RSH-CAM": 1.65}, {"member": "Cd", "r²SCAN": 1.18, "HSE06": 0.94, "DD-RSH-CAM": 1.12}, {"member": "In", "note": "A spread carrier makes it less sure in HSE06. It isn't settled in r²SCAN and DD-RSH-CAM.", "HSE06": 0.45}, {"member": "Sn", "note": "None was found in each method."}, {"member": "Sb", "note": "None is counted, though there may be one, in each method."}, {"member": "Ba", "r²SCAN": 1.66, "HSE06": 1.45, "DD-RSH-CAM": 1.62}, {"member": "La", "r²SCAN": 1.3, "HSE06": 1.07, "DD-RSH-CAM": 1.23}, {"member": "Gd", "note": "Its 4f electrons are held in the core.", "r²SCAN": 1.0, "HSE06": 0.8, "DD-RSH-CAM": 0.99}, {"member": "Er", "note": "Its 4f electrons are held in the core.", "r²SCAN": 0.91, "HSE06": 0.71, "DD-RSH-CAM": 0.9}, {"member": "Hf", "note": "None was found in each method."}, {"member": "Ta", "note": "None is counted, though there may be one, in r²SCAN.", "HSE06": 3.11, "DD-RSH-CAM": 3.21}, {"member": "W", "note": "None was found in r²SCAN.", "HSE06": 3.13, "DD-RSH-CAM": 3.24}, {"member": "Re", "r²SCAN": 2.67, "HSE06": 2.61, "DD-RSH-CAM": 2.73}, {"member": "Ir", "r²SCAN": 2.45, "HSE06": 2.33, "DD-RSH-CAM": 2.45}, {"member": "Pt", "r²SCAN": 1.85, "HSE06": 1.68, "DD-RSH-CAM": 1.81}, {"member": "Au", "r²SCAN": 1.75, "HSE06": 1.53, "DD-RSH-CAM": 1.71}, {"member": "Pb", "note": "None was found in each method."}, {"member": "Bi", "note": "None is counted, though there may be one, in each method."}], "agreement": {"margin": 0.05, "all methods": {"on_each_member's_sign": {"agree": 37, "disagree": 0}, "on_each_pair's_order": {"agree": 584, "disagree": 30, "too_close_to_tell": 40}}, "DD-RSH-CAM against HSE06": {"on_each_member's_sign": {"agree": 35, "disagree": 0}, "on_each_pair's_order": {"agree": 544, "disagree": 12, "too_close_to_tell": 39}, "mean_difference": 0.104, "mean_absolute_difference_as_percent_of_the_mean_size": 9.4, "mean_absolute_difference_in_changes_between_members_as_percent_of_their_mean_size": 12.6}, "r²SCAN against HSE06": {"on_each_member's_sign": {"agree": 31, "disagree": 0}, "on_each_pair's_order": {"agree": 424, "disagree": 8, "too_close_to_tell": 33}, "mean_difference": 0.221, "mean_absolute_difference_as_percent_of_the_mean_size": 16.4, "mean_absolute_difference_in_changes_between_members_as_percent_of_their_mean_size": 16.4}}}, {"quantity": "formation energy from the elements at 0 K, with the Fermi level in mid-gap, in eV", "methods_and_checks": ["The guest comes from its element at 0 K, and any atom that it replaces returns to its own, so no compound limits their chemical potentials. The Fermi level is in the middle of HSE06's gap, and each method has its own lowest charge there. The elements have r²SCAN's structures and magnetic orders in each method, but for weak moments and moves worth under 0.05 eV, and any change that r²SCAN found in a larger supercell is added in each. Unless it's noted otherwise, the r²SCAN and rev-vdW-DF2 values are VASP's, shifted by our DFT code's difference from it on single points in r²SCAN. The HSE06 value comes from the same code and supercells as its levels, with no dispersion forces. The rev-vdW-DF2 value comes from single points in VASP on r²SCAN's structures and spins, at each charge within 0.5 eV of the lowest in r²SCAN. HSE06's and rev-vdW-DF2's formation energies haven't been checked against measurements."], "members": [{"member": "Li", "note": "The charge in mid-gap is −1 in r²SCAN, −2 in HSE06, −1 in rev-vdW-DF2.", "r²SCAN": 5.2, "HSE06": 5.52, "rev-vdW-DF2": 5.13}, {"member": "Be", "note": "In HSE06 a state came from a start with a further trapped hole, which r²SCAN wasn't given.", "r²SCAN": 2.76, "HSE06": 2.75, "rev-vdW-DF2": 2.44}, {"member": "B", "r²SCAN": 1.8, "HSE06": 1.78, "rev-vdW-DF2": 1.44}, {"member": "Na", "note": "The charge in mid-gap is 0 in r²SCAN, −1 in HSE06, −1 in rev-vdW-DF2.", "r²SCAN": 6.9, "HSE06": 7.42, "rev-vdW-DF2": 7.08}, {"member": "Mg", "r²SCAN": 3.66, "HSE06": 3.74, "rev-vdW-DF2": 3.58}, {"member": "Al", "r²SCAN": 0.78, "HSE06": 0.79, "rev-vdW-DF2": 0.77}, {"member": "P", "r²SCAN": 0.82, "HSE06": 0.83, "rev-vdW-DF2": 0.87}, {"member": "K", "note": "The charge in mid-gap is 0 in r²SCAN, −1 in HSE06, 0 in rev-vdW-DF2.", "r²SCAN": 9.41, "HSE06": 10.04, "rev-vdW-DF2": 9.39}, {"member": "Ca", "note": "The charge in mid-gap is −1 in r²SCAN, −2 in HSE06, −1 in rev-vdW-DF2.", "r²SCAN": 5.48, "HSE06": 5.77, "rev-vdW-DF2": 5.27}, {"member": "Sc", "note": "HSE06's value rests on elemental Sc, and a hybrid is poorly suited to a metal with partly filled d bands.", "r²SCAN": 1.83, "HSE06": 1.82, "rev-vdW-DF2": 1.91}, {"member": "Ti", "note": "HSE06's value rests on elemental Ti, and a hybrid is poorly suited to a metal with partly filled d bands.", "r²SCAN": 0.91, "HSE06": 0.93, "rev-vdW-DF2": 1.14}, {"member": "V", "note": "The charge in mid-gap is 0 in r²SCAN, 0 in HSE06, +1 in rev-vdW-DF2. HSE06's value rests on elemental V, and a hybrid is poorly suited to a metal with partly filled d bands.", "r²SCAN": 2.04, "HSE06": 1.73, "rev-vdW-DF2": 2.35}, {"member": "Cr", "note": "HSE06's value rests on elemental Cr, and a hybrid is poorly suited to a magnetic metal.", "r²SCAN": 2.39, "HSE06": 2.69, "rev-vdW-DF2": 2.57}, {"member": "Mn", "note": "The charge in mid-gap is 0 in r²SCAN, −1 in HSE06, +1 in rev-vdW-DF2. HSE06's value rests on elemental Mn, and a hybrid is poorly suited to a magnetic metal.", "r²SCAN": 2.88, "HSE06": 3.12, "rev-vdW-DF2": 3.03}, {"member": "Fe", "note": "The charge in mid-gap is −1 in r²SCAN, −1 in HSE06, 0 in rev-vdW-DF2. HSE06's value rests on elemental Fe, and a hybrid is poorly suited to a magnetic metal.", "r²SCAN": 3.62, "HSE06": 3.24, "rev-vdW-DF2": 3.41}, {"member": "Co", "note": "The charge in mid-gap is 0 in r²SCAN, −1 in HSE06, 0 in rev-vdW-DF2. HSE06's value rests on elemental Co, and a hybrid is poorly suited to a magnetic metal.", "r²SCAN": 4.07, "HSE06": 3.8, "rev-vdW-DF2": 3.97}, {"member": "Ni", "note": "HSE06's value rests on elemental Ni, and a hybrid is poorly suited to a magnetic metal.", "r²SCAN": 4.07, "HSE06": 3.9, "rev-vdW-DF2": 4.21}, {"member": "Cu", "r²SCAN": 5.18, "HSE06": 5.48, "rev-vdW-DF2": 5.05}, {"member": "Zn", "r²SCAN": 3.92, "HSE06": 3.95, "rev-vdW-DF2": 3.79}, {"member": "Ga", "r²SCAN": 1.75, "HSE06": 1.75, "rev-vdW-DF2": 1.77}, {"member": "Ge", "r²SCAN": 1.39, "HSE06": 1.35, "rev-vdW-DF2": 1.44}, {"member": "As", "r²SCAN": 2.31, "HSE06": 2.26, "rev-vdW-DF2": 2.38}, {"member": "Sr", "r²SCAN": 7.29, "HSE06": 7.49, "rev-vdW-DF2": 7.03}, {"member": "Y", "note": "HSE06's value rests on elemental Y, and a hybrid is poorly suited to a metal with partly filled d bands.", "r²SCAN": 3.5, "HSE06": 3.49, "rev-vdW-DF2": 3.51}, {"member": "Zr", "note": "HSE06's value rests on elemental Zr, and a hybrid is poorly suited to a metal with partly filled d bands.", "r²SCAN": 1.85, "HSE06": 1.93, "rev-vdW-DF2": 2.08}, {"member": "Nb", "note": "HSE06's value rests on elemental Nb, and a hybrid is poorly suited to a metal with partly filled d bands.", "r²SCAN": 2.58, "HSE06": 2.73, "rev-vdW-DF2": 2.86}, {"member": "Mo", "note": "HSE06's value rests on elemental Mo, and a hybrid is poorly suited to a metal with partly filled d bands.", "r²SCAN": 3.82, "HSE06": 3.85, "rev-vdW-DF2": 4.16}, {"member": "Ru", "note": "HSE06's value rests on elemental Ru, and a hybrid is poorly suited to a metal with partly filled d bands.", "r²SCAN": 4.01, "HSE06": 3.8, "rev-vdW-DF2": 4.09}, {"member": "Rh", "note": "HSE06's value rests on elemental Rh, and a hybrid is poorly suited to a metal with partly filled d bands.", "r²SCAN": 4.3, "HSE06": 4.34, "rev-vdW-DF2": 4.35}, {"member": "Pd", "note": "The charge in mid-gap is 0 in r²SCAN, −1 in HSE06, 0 in rev-vdW-DF2. HSE06's value rests on elemental Pd, and a hybrid is poorly suited to a metal with partly filled d bands.", "r²SCAN": 5.58, "HSE06": 5.6, "rev-vdW-DF2": 5.46}, {"member": "Ag", "note": "The charge in mid-gap is 0 in r²SCAN, −1 in HSE06, −1 in rev-vdW-DF2.", "r²SCAN": 6.78, "HSE06": 7.1, "rev-vdW-DF2": 6.62}, {"member": "Cd", "note": "The charge in mid-gap is −1 in r²SCAN, −2 in HSE06, −1 in rev-vdW-DF2.", "r²SCAN": 5.81, "HSE06": 5.85, "rev-vdW-DF2": 5.67}, {"member": "In", "r²SCAN": 3.73, "HSE06": 3.75, "rev-vdW-DF2": 3.82}, {"member": "Sn", "r²SCAN": 3.03, "HSE06": 2.98, "rev-vdW-DF2": 3.03}, {"member": "Sb", "r²SCAN": 3.64, "HSE06": 3.59, "rev-vdW-DF2": 3.79}, {"member": "Ba", "note": "The charge in mid-gap is 0 in r²SCAN, −1 in HSE06, −1 in rev-vdW-DF2.", "r²SCAN": 9.15, "HSE06": 9.27, "rev-vdW-DF2": 8.77}, {"member": "La", "note": "HSE06's value rests on elemental La, and a hybrid is poorly suited to a metal with partly filled d bands.", "r²SCAN": 5.6, "HSE06": 5.54, "rev-vdW-DF2": 5.55}, {"member": "Gd", "note": "The 4f electrons of Gd are held in the core, in the metal too, which may move all these values alike by some tenths of an eV. Its 4f electrons are held in the core.", "r²SCAN": 3.92, "HSE06": 4.0, "rev-vdW-DF2": 4.01}, {"member": "Er", "note": "The 4f electrons of Er are held in the core, in the metal too, which may move all these values alike by some tenths of an eV. Its 4f electrons are held in the core.", "r²SCAN": 3.22, "HSE06": 3.37, "rev-vdW-DF2": 3.38}, {"member": "Hf", "note": "HSE06's value rests on elemental Hf, and a hybrid is poorly suited to a metal with partly filled d bands.", "r²SCAN": 1.54, "HSE06": 1.72, "rev-vdW-DF2": 1.83}, {"member": "Ta", "note": "HSE06's value rests on elemental Ta, and a hybrid is poorly suited to a metal with partly filled d bands.", "r²SCAN": 2.28, "HSE06": 2.46, "rev-vdW-DF2": 2.58}, {"member": "W", "note": "HSE06's value rests on elemental W, and a hybrid is poorly suited to a metal with partly filled d bands.", "r²SCAN": 4.25, "HSE06": 4.49, "rev-vdW-DF2": 4.41}, {"member": "Re", "note": "HSE06's value rests on elemental Re, and a hybrid is poorly suited to a metal with partly filled d bands.", "r²SCAN": 4.43, "HSE06": 4.62, "rev-vdW-DF2": 4.74}, {"member": "Ir", "note": "HSE06's value rests on elemental Ir, and a hybrid is poorly suited to a metal with partly filled d bands.", "r²SCAN": 4.45, "HSE06": 4.56, "rev-vdW-DF2": 4.51}, {"member": "Pt", "note": "HSE06's value rests on elemental Pt, and a hybrid is poorly suited to a metal with partly filled d bands.", "r²SCAN": 5.36, "HSE06": 5.4, "rev-vdW-DF2": 5.27}, {"member": "Au", "note": "The charge in mid-gap is 0 in r²SCAN, −1 in HSE06, 0 in rev-vdW-DF2.", "r²SCAN": 6.55, "HSE06": 6.83, "rev-vdW-DF2": 6.45}, {"member": "Pb", "r²SCAN": 4.93, "HSE06": 4.91, "rev-vdW-DF2": 5.01}, {"member": "Bi", "r²SCAN": 5.54, "HSE06": 5.5, "rev-vdW-DF2": 5.55}], "agreement": {"margin": 0.1, "all methods": {"on_each_member's_sign": {"agree": 48, "disagree": 0}, "on_each_pair's_order": {"agree": 1047, "disagree": 18, "too_close_to_tell": 63}}, "HSE06 against r²SCAN": {"on_each_member's_sign": {"agree": 48, "disagree": 0}, "on_each_pair's_order": {"agree": 1058, "disagree": 8, "too_close_to_tell": 62}, "mean_difference": 0.0733, "mean_absolute_difference_as_percent_of_the_mean_size": 3.6, "mean_absolute_difference_in_changes_between_members_as_percent_of_their_mean_size": 9.2}, "rev-vdW-DF2 against r²SCAN": {"on_each_member's_sign": {"agree": 48, "disagree": 0}, "on_each_pair's_order": {"agree": 1071, "disagree": 5, "too_close_to_tell": 52}, "mean_difference": 0.0252, "mean_absolute_difference_as_percent_of_the_mean_size": 3.7, "mean_absolute_difference_in_changes_between_members_as_percent_of_their_mean_size": 9.2}}}, {"quantity": "its charge with the Fermi level in mid-gap", "methods_and_checks": ["Each member is one guest atom in a supercell at one k-point, corrected for the cell's size, and usually by a larger cell in r²SCAN, which in narrow gaps has four. With VASP its structures were searched for in PBEsol and relaxed in r²SCAN, with rVV10 where that is named. The hybrids HSE06 and DD-RSH-CAM, in our DFT code, start mainly from those and from each other's, and r²SCAN's levels are set against HSE06's band edges, so the three aren't independent. Spin–orbit coupling is left out. Where an element has several sites, members may be on different ones. A value that isn't settled is left out, and the members' own records have further doubts. On 104 measured levels r²SCAN was 14% of the gap off on average, which passed our mark. It missed on 3d metals on a site and in Ge. On 105 measured levels HSE06 was 13% of the gap off on average, which passed our mark. It missed on 3d metals on a site, on interstitials and in Ge. On 98 measured levels DD-RSH-CAM was 16% of the gap off on average, which passed our mark. It missed on 3d metals on a site, on interstitials, in Ge, on single acceptors, on interstitial hydrogen and on 3d metals. The tests of the method as it's run here weren't blind: the calculation, and our rules for which values count, were refined after results on those cases had been seen, though nothing was fitted to them. In earlier blind tests against measurement, all three passed our mark on hydrogen and missed it on single donors, and r²SCAN passed it on 3d metals and missed it on single acceptors. In the tallies, a charge of 0 or two equal charges count as too close to tell."], "members": [{"member": "Li", "r²SCAN": -1.0, "HSE06": -2.0, "DD-RSH-CAM": -1.0}, {"member": "Be", "note": "In HSE06 a state came from a start with a further trapped hole, which r²SCAN wasn't given.", "r²SCAN": -2.0, "HSE06": -2.0}, {"member": "B", "r²SCAN": -1.0, "HSE06": -1.0, "DD-RSH-CAM": -1.0}, {"member": "Na", "r²SCAN": 0.0, "HSE06": -1.0, "DD-RSH-CAM": -1.0}, {"member": "Mg", "r²SCAN": -2.0, "HSE06": -2.0, "DD-RSH-CAM": -2.0}, {"member": "Al", "r²SCAN": -1.0, "HSE06": -1.0}, {"member": "P", "r²SCAN": 1.0, "HSE06": 1.0, "DD-RSH-CAM": 1.0}, {"member": "K", "r²SCAN": 0.0, "HSE06": -1.0, "DD-RSH-CAM": 0.0}, {"member": "Ca", "r²SCAN": -1.0, "HSE06": -2.0, "DD-RSH-CAM": -1.0}, {"member": "Sc", "r²SCAN": -1.0, "HSE06": -1.0, "DD-RSH-CAM": -1.0}, {"member": "Ti", "r²SCAN": 0.0, "HSE06": 0.0, "DD-RSH-CAM": 0.0}, {"member": "V", "r²SCAN": 0.0, "HSE06": 0.0, "DD-RSH-CAM": 0.0}, {"member": "Cr", "r²SCAN": 0.0, "HSE06": 0.0, "DD-RSH-CAM": 0.0}, {"member": "Mn", "r²SCAN": 0.0, "HSE06": -1.0, "DD-RSH-CAM": -1.0}, {"member": "Fe", "r²SCAN": -1.0, "HSE06": -1.0, "DD-RSH-CAM": -1.0}, {"member": "Co", "r²SCAN": 0.0, "HSE06": -1.0, "DD-RSH-CAM": -1.0}, {"member": "Ni", "r²SCAN": -1.0, "HSE06": -1.0, "DD-RSH-CAM": -1.0}, {"member": "Cu", "r²SCAN": -1.0, "HSE06": -1.0, "DD-RSH-CAM": -1.0}, {"member": "Zn", "r²SCAN": -2.0, "HSE06": -2.0, "DD-RSH-CAM": -2.0}, {"member": "Ga", "r²SCAN": -1.0, "HSE06": -1.0}, {"member": "Ge", "r²SCAN": 0.0, "HSE06": 0.0, "DD-RSH-CAM": 0.0}, {"member": "As", "r²SCAN": 1.0, "HSE06": 1.0, "DD-RSH-CAM": 1.0}, {"member": "Sr", "r²SCAN": -1.0, "HSE06": -1.0, "DD-RSH-CAM": -1.0}, {"member": "Y", "r²SCAN": -1.0, "HSE06": -1.0, "DD-RSH-CAM": -1.0}, {"member": "Zr", "r²SCAN": 0.0, "HSE06": 0.0, "DD-RSH-CAM": 0.0}, {"member": "Nb", "r²SCAN": 1.0, "HSE06": 1.0, "DD-RSH-CAM": 1.0}, {"member": "Mo", "r²SCAN": 0.0, "HSE06": 0.0, "DD-RSH-CAM": 0.0}, {"member": "Ru", "r²SCAN": 0.0, "HSE06": 0.0, "DD-RSH-CAM": 0.0}, {"member": "Rh", "r²SCAN": 1.0, "HSE06": 1.0, "DD-RSH-CAM": 1.0}, {"member": "Pd", "r²SCAN": 0.0, "HSE06": -1.0, "DD-RSH-CAM": -1.0}, {"member": "Ag", "r²SCAN": 0.0, "HSE06": -1.0, "DD-RSH-CAM": -1.0}, {"member": "Cd", "r²SCAN": -1.0, "HSE06": -2.0, "DD-RSH-CAM": -2.0}, {"member": "In", "r²SCAN": -1.0, "HSE06": -1.0}, {"member": "Sn", "r²SCAN": 0.0, "HSE06": 0.0, "DD-RSH-CAM": 0.0}, {"member": "Sb", "r²SCAN": 1.0, "HSE06": 1.0, "DD-RSH-CAM": 1.0}, {"member": "Ba", "r²SCAN": 0.0, "HSE06": -1.0, "DD-RSH-CAM": -1.0}, {"member": "La", "r²SCAN": -1.0, "HSE06": -1.0, "DD-RSH-CAM": -1.0}, {"member": "Gd", "note": "Its 4f electrons are held in the core.", "r²SCAN": -1.0, "HSE06": -1.0, "DD-RSH-CAM": -1.0}, {"member": "Er", "note": "Its 4f electrons are held in the core.", "r²SCAN": -1.0, "HSE06": -1.0, "DD-RSH-CAM": -1.0}, {"member": "Hf", "r²SCAN": 0.0, "HSE06": 0.0, "DD-RSH-CAM": 0.0}, {"member": "Ta", "r²SCAN": 1.0, "HSE06": 1.0, "DD-RSH-CAM": 1.0}, {"member": "W", "r²SCAN": 1.0, "HSE06": 1.0, "DD-RSH-CAM": 1.0}, {"member": "Re", "r²SCAN": 1.0, "HSE06": 1.0, "DD-RSH-CAM": 1.0}, {"member": "Ir", "r²SCAN": 1.0, "HSE06": 1.0, "DD-RSH-CAM": 1.0}, {"member": "Pt", "r²SCAN": 0.0, "HSE06": 0.0, "DD-RSH-CAM": 0.0}, {"member": "Au", "r²SCAN": 0.0, "HSE06": -1.0, "DD-RSH-CAM": 0.0}, {"member": "Pb", "r²SCAN": 0.0, "HSE06": 0.0, "DD-RSH-CAM": 0.0}, {"member": "Bi", "r²SCAN": 1.0, "HSE06": 1.0, "DD-RSH-CAM": 1.0}], "agreement": {"all methods": {"on_each_member's_sign": {"agree": 29, "disagree": 0, "too_close_to_tell": 19}, "on_each_pair's_order": {"agree": 664, "disagree": 0, "too_close_to_tell": 464}}, "HSE06 against r²SCAN": {"on_each_member's_sign": {"agree": 29, "disagree": 0, "too_close_to_tell": 19}, "on_each_pair's_order": {"agree": 676, "disagree": 0, "too_close_to_tell": 452}, "mean_difference": -0.229, "mean_absolute_difference_as_percent_of_the_mean_size": 34.4, "mean_absolute_difference_in_changes_between_members_as_percent_of_their_mean_size": 38.2}, "DD-RSH-CAM against r²SCAN": {"on_each_member's_sign": {"agree": 25, "disagree": 0, "too_close_to_tell": 19}, "on_each_pair's_order": {"agree": 577, "disagree": 0, "too_close_to_tell": 369}, "mean_difference": -0.159, "mean_absolute_difference_as_percent_of_the_mean_size": 25.9, "mean_absolute_difference_in_changes_between_members_as_percent_of_their_mean_size": 30.2}}}, {"quantity": "the distance from the guest to its nearest atom at that charge, in Å", "methods_and_checks": ["It is VASP's, in the first supercell, after a search in PBEsol, and wasn't checked against measurement. Each functional relaxes from the last one's structure, and stops once it's predicted to gain under 8 meV more (16 in r²SCAN, after its first step), so distances may be a few hundredths of an Å off its own minimum, or still the last one's."], "members": [{"member": "Li", "r²SCAN": 1.95}, {"member": "Be", "note": "In HSE06 a state came from a start with a further trapped hole, which r²SCAN wasn't given.", "r²SCAN": 1.88}, {"member": "B", "r²SCAN": 1.75}, {"member": "Na", "r²SCAN": 2.19}, {"member": "Mg", "r²SCAN": 2.08}, {"member": "Al", "r²SCAN": 1.97}, {"member": "P", "r²SCAN": 1.81}, {"member": "K", "r²SCAN": 2.33}, {"member": "Ca", "r²SCAN": 2.23}, {"member": "Sc", "r²SCAN": 2.1}, {"member": "Ti", "r²SCAN": 1.99}, {"member": "V", "r²SCAN": 1.96}, {"member": "Cr", "r²SCAN": 1.93}, {"member": "Mn", "r²SCAN": 1.95}, {"member": "Fe", "r²SCAN": 2.0}, {"member": "Co", "r²SCAN": 1.91}, {"member": "Ni", "r²SCAN": 1.97}, {"member": "Cu", "r²SCAN": 1.99}, {"member": "Zn", "r²SCAN": 2.02}, {"member": "Ga", "r²SCAN": 1.99}, {"member": "Ge", "r²SCAN": 1.96}, {"member": "As", "r²SCAN": 1.92}, {"member": "Sr", "r²SCAN": 2.29}, {"member": "Y", "r²SCAN": 2.21}, {"member": "Zr", "r²SCAN": 2.1}, {"member": "Nb", "r²SCAN": 2.02}, {"member": "Mo", "r²SCAN": 2.04}, {"member": "Ru", "r²SCAN": 1.99}, {"member": "Rh", "r²SCAN": 1.98}, {"member": "Pd", "r²SCAN": 2.05}, {"member": "Ag", "r²SCAN": 2.14}, {"member": "Cd", "r²SCAN": 2.14}, {"member": "In", "r²SCAN": 2.11}, {"member": "Sn", "r²SCAN": 2.09}, {"member": "Sb", "r²SCAN": 2.07}, {"member": "Ba", "r²SCAN": 2.37}, {"member": "La", "r²SCAN": 2.31}, {"member": "Gd", "note": "Its 4f electrons are held in the core.", "r²SCAN": 2.23}, {"member": "Er", "note": "Its 4f electrons are held in the core.", "r²SCAN": 2.19}, {"member": "Hf", "r²SCAN": 2.09}, {"member": "Ta", "r²SCAN": 2.02}, {"member": "W", "r²SCAN": 1.98}, {"member": "Re", "r²SCAN": 1.97}, {"member": "Ir", "r²SCAN": 1.97}, {"member": "Pt", "r²SCAN": 2.04}, {"member": "Au", "r²SCAN": 2.13}, {"member": "Pb", "r²SCAN": 2.14}, {"member": "Bi", "r²SCAN": 2.15}]}]}